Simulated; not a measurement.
{"material": "P6₃/mmc RhTe(10-10) on R-3m NaInSe₂(10-14)", "family": "metals on semiconductors and insulators", "design": {"substrate": "NaInSe2", "film": "RhTe", "fit": 1}, "method": "One abrupt interface between two stoichiometric slabs in vacuum, at 0 K, with the film strained to the substrate. Indices are on the axes of each space group's standard setting. Each crystal was relaxed beforehand in r²SCAN+rVV10 in VASP. The learned potential PET-MAD ranked its faces and endings, and with D3 chose the arrangement, and but for magnetic metals and some other magnets set the film's thinning and inner displacements and each slab's far face, which DFT holds as they are. r²SCAN+rVV10 in our DFT code (PAW, 480 eV, dipole correction) relaxed up to 6 Å on each side of the interface, and the same atoms of each slab alone, for up to three pairs of endings. The values are those of the pair with the highest work of separation less the cost of its two cuts, which is the potential's less what the bare slabs gain in DFT. Band edges are those of the unstrained bulk crystals in HSE06, plus any spin–orbit shift from r²SCAN in VASP, lined up by the atoms' potentials in each slab's middle, and followed to the interface along any field there.", "check_against_measurements": {"summary": "The barriers were compared with published measurements on 249 pairs, whatever face was measured and with a pair's two barriers related by its measured gap, and were 0.45 eV off for electrons and 0.53 for holes (root mean square), with the largest misses on wide gaps. Their differences between two substrates under one metal beat predicting none, though for electrons only narrowly without the gaps of over 5 eV, but those between two metals on one substrate didn't: they were 0.44 eV off against 0.38, though 70% of those measured at 0.2 eV or more had the right sign. The works were compared with those of 62 pairs, mostly from liquid drops on ceramics or glass and then raised by 28% (the median by which the solid metals' calculated surface energies exceed their liquids' measured surface tensions), and were 0.76 J/m² too high on average, most of all on nitrides, SiC and diamond, and their differences were worse than predicting none (1.04 against 0.54 J/m²). The dipole is unchecked. Where two metals' barriers were calculated to differ by 0.65 eV or more, the measured difference was typically a third of that, so a ranking of metals is the calculation's, and may not hold in real contacts. The 25 electron barriers that were calculated at 0.6 eV or less, with 1.5 eV or more for holes, were 0.5 eV too low on average. About a fifth of the library was added after this comparison: most of its magnets, ordered alloys and semimetals, every crystal of over 24 atoms, and those with Pr, Nd or a noble gas. Eleven electron barriers with those metals, seven of them Cr's, were then 0.77 eV off, or 0.43 without Cr on BN, which was 2.2 eV too low. Three more were stopped unfinished.", "properties": {"electron barrier": {"bar": "missed, with an error in a change of substrate of 0.63 eV, against a bar of 0.40 and 1.31 for predicting no change", "least_change_taken_as_resolved": "0.65 eV"}, "hole barrier": {"bar": "missed, with an error in a change of substrate of 0.80 eV, against a bar of 0.40 and 1.71 for predicting no change", "least_change_taken_as_resolved": "0.8 eV"}}, "failed": {"a barrier's change between two metals on one substrate": "an error of 0.44 eV, against a bar of 0.40 and 0.38 for predicting no change", "work of separation": "an error in a change of 1.04 J/m², against a bar of 0.45 and 0.54 for predicting no change"}}, "known_limit": "Against measurements of liquid metals on crystals with a gap, this method's works of separation did worse than predicting no change. They are those of ideal, clean faces, and can be many times the measured ones, above all on diamond, SiC and nitrides. Our DFT code often warns that a k-mesh, which is shifted off Γ, lacks the crystal's symmetry. For 107 bulk crystals with that warning, the HSE06 gaps were within 0.1 eV of VASP's. Its effect on the slabs is untested.", "warnings": ["Nothing tests how far the two crystals would react in time, or whether this interface could be grown. Other faces, endings or oxygen contents can give very different values."], "substrate": {"formula": "NaInSe2", "space_group": "R-3m", "lattice_lengths_A": [3.979, 3.979, 20.692], "face": "(10-14)", "cells_in_the_ending": 1, "outer_planes_before_relaxing": "NaInSe₂, NaInSe₂ at 3.0 Å", "on_the_relaxed_bare_face": "each element's outermost atom lies at a depth of 0.0 Å for Se, 0.2 Å for Na and 0.5 Å for In", "hse06_gap_eV": 1.78, "r2scan_rvv10_gap_without_spin_orbit_coupling_eV": 1.46, "spin_orbit_coupling_included": true, "bare_ionisation_energy_eV": 5.6, "bare_electron_affinity_eV": 3.82}, "film": {"formula": "RhTe", "space_group": "P6_3/mmc", "lattice_lengths_A": [4.006, 4.006, 5.693], "face": "(10-10)", "cells_in_the_ending": 1, "outer_planes_before_relaxing": "Te, Rh₂ at 1.2 Å, Te at 2.3 Å", "on_the_relaxed_bare_face": "each element's outermost atom lies at a depth of 0.0 Å for Te and 1.2 Å for Rh", "note": "The lattice lengths are the unstrained crystal's, and the bare levels the strained film's.", "bare_work_function_eV": 4.77}, "fit": "3 cells of RhTe(10-10) on 2 of NaInSe₂(10-14), with [1-210] along [1-210], in 66.0 Å² and 112 atoms; the film is strained by −0.7% and −2.9% in the plane and +2.2% along its normal", "values": {"electron_barrier_eV": 0.82, "hole_barrier_eV": 0.96, "work_of_separation_J_per_m2": 0.35, "shortest_distance_across_A": 3.24, "interface_dipole_eV": 0.14}, "standard_errors": {}, "definitions": {"electron_barrier_eV": "The substrate's conduction edge less the Fermi level.", "hole_barrier_eV": "The Fermi level less the substrate's valence edge.", "work_of_separation_J_per_m2": "The energy to part the interface into two relaxed slabs, with the film still strained.", "shortest_distance_across_A": "The shortest distance between an atom of the substrate and one of the film.", "interface_dipole_eV": "How far joining raises the film's levels against the substrate's, from where a common vacuum level puts them."}, "search": ["the learned potential PET-MAD, with D3's dispersion, relaxed 32 placings, and has a work of separation of 0.37 J/m² for this one", "NaInSe₂ ends, before relaxing and in one cell of its face, in NaInSe₂, NaInSe₂ at 3.0 Å", "RhTe ends, before relaxing and in one cell of its face, in Te, Rh₂ at 1.2 Å, Te at 2.3 Å"], "other_endings": [], "bonding": "shortest distance across 3.24 Å (Te–In, the film's atom first); contacts within 1.17 times their covalent radii and 0.7 Å of both atoms' shortest: Te–In 1.5 per nm² at 3.24 Å, Te–Na 3.0 per nm² at 3.32 Å", "structure": {"cell_A": [[3.979, 0.0, 0.0], [0.0, 16.576, 0.0], [0.0, 0.0, 50.4]], "symbols": "Se Na In Se Se Na In Se Se Na In Se Se Na In Se Se Na In Se Se Na In Se Se Na In Se Se Na In Se Se Na In Se Se Na In Se Se Na In Se Se Na In Se Se Na In Se Se Na In Se Se Na In Se Se Na In Se Te Rh Rh Te Te Rh Rh Te Te Rh Rh Te Te Rh Rh Te Te Rh Rh Te Te Rh Rh Te Te Rh Rh Te Te Rh Rh Te Te Rh Rh Te Te Rh Rh Te Te Rh Rh Te Te Rh Rh Te", "substrate_atoms": 64, "positions_from_the_learned_potential_A": [[0.01, 5.41, 7.1], [2.0, 3.14, 7.31], [1.99, 7.16, 7.59], [3.98, 0.83, 7.42], [1.99, 7.31, 10.24], [0.0, 5.08, 10.13], [0.0, 0.97, 10.19], [1.99, 2.87, 10.29], [0.0, 0.95, 12.97], [1.99, 7.02, 13.07], [1.99, 2.88, 13.07], [3.98, 4.8, 13.17], [1.99, 2.87, 15.84], [0.0, 0.64, 15.94], [0.0, 4.79, 15.94], [1.99, 6.71, 16.04], [0.0, 4.78, 18.71], [1.99, 2.56, 18.81], [1.99, 6.7, 18.81], [3.98, 0.34, 18.91], [1.99, 6.69, 21.58], [0.0, 4.47, 21.68], [0.0, 0.32, 21.68], [1.99, 2.25, 21.78], [3.98, 0.33, 24.46], [1.99, 6.42, 24.6], [1.99, 2.23, 24.54], [0.0, 4.19, 24.48], [1.99, 2.36, 27.3], [3.98, 0.03, 27.46], [0.0, 4.29, 27.12], [1.99, 6.03, 27.6], [0.01, 13.7, 7.1], [2.0, 11.42, 7.31], [1.99, 15.44, 7.59], [3.98, 9.11, 7.42], [1.99, 15.6, 10.24], [0.0, 13.37, 10.13], [0.0, 9.25, 10.19], [1.99, 11.15, 10.29], [0.0, 9.24, 12.97], [1.99, 15.31, 13.07], [1.99, 11.17, 13.07], [3.98, 13.09, 13.17], [1.99, 11.15, 15.84], [0.0, 8.93, 15.94], [0.0, 13.08, 15.94], [1.99, 15.0, 16.04], [0.0, 13.06, 18.71], [1.99, 10.84, 18.81], [1.99, 14.99, 18.81], [3.98, 8.62, 18.91], [1.99, 14.97, 21.58], [-0.0, 12.75, 21.68], [-0.0, 8.61, 21.68], [1.99, 10.53, 21.78], [3.98, 8.63, 24.46], [1.99, 14.69, 24.62], [1.99, 10.54, 24.58], [3.98, 12.47, 24.56], [1.99, 10.63, 27.34], [0.0, 8.38, 27.45], [3.98, 12.6, 27.25], [1.99, 14.39, 27.61], [1.99, 15.27, 43.3], [0.01, 0.04, 42.03], [0.0, 13.92, 42.03], [1.99, 12.51, 41.01], [0.0, 15.27, 39.78], [1.99, 0.08, 38.63], [1.99, 13.89, 38.64], [0.0, 12.51, 37.42], [1.99, 15.27, 36.28], [0.0, 0.07, 35.07], [0.0, 13.89, 35.08], [1.99, 12.52, 33.91], [0.0, 15.26, 32.69], [1.99, 0.11, 31.69], [2.0, 13.86, 31.65], [0.0, 12.48, 30.42], [1.99, 9.74, 43.3], [0.01, 11.09, 42.03], [0.0, 8.4, 42.03], [1.99, 6.98, 41.01], [0.0, 9.75, 39.78], [1.99, 11.13, 38.63], [1.99, 8.36, 38.64], [0.0, 6.98, 37.42], [1.99, 9.75, 36.28], [0.0, 11.13, 35.06], [0.0, 8.37, 35.09], [1.99, 6.97, 33.94], [0.0, 9.76, 32.71], [1.99, 11.15, 31.66], [1.99, 8.34, 31.71], [0.0, 7.04, 30.45], [1.99, 4.22, 43.3], [0.01, 5.56, 42.03], [0.0, 2.87, 42.03], [1.99, 1.46, 41.01], [0.0, 4.22, 39.78], [1.99, 5.6, 38.63], [1.99, 2.84, 38.64], [0.0, 1.46, 37.42], [1.99, 4.22, 36.28], [0.0, 5.59, 35.07], [0.0, 2.84, 35.07], [1.99, 1.46, 33.93], [0.0, 4.23, 32.69], [1.99, 5.64, 31.68], [2.0, 2.81, 31.67], [0.0, 1.44, 30.43]], "relaxed_positions_A": [[0.01, 5.41, 7.1], [2.0, 3.14, 7.31], [1.99, 7.16, 7.59], [3.98, 0.83, 7.42], [1.99, 7.31, 10.24], [0.0, 5.08, 10.13], [0.0, 0.97, 10.19], [1.99, 2.87, 10.29], [0.0, 0.95, 12.97], [1.99, 7.02, 13.07], [1.99, 2.88, 13.07], [3.98, 4.8, 13.17], [1.99, 2.87, 15.84], [0.0, 0.64, 15.94], [0.0, 4.79, 15.94], [1.99, 6.71, 16.04], [0.0, 4.78, 18.71], [1.99, 2.56, 18.81], [1.99, 6.7, 18.81], [3.98, 0.34, 18.91], [1.99, 6.69, 21.58], [0.0, 4.47, 21.68], [0.0, 0.32, 21.68], [1.99, 2.25, 21.78], [3.98, 0.33, 24.47], [1.99, 6.41, 24.6], [1.99, 2.22, 24.54], [0.0, 4.18, 24.51], [1.99, 2.34, 27.32], [3.98, -0.0, 27.48], [0.0, 4.27, 27.15], [1.99, 6.02, 27.61], [0.01, 13.7, 7.1], [2.0, 11.42, 7.31], [1.99, 15.44, 7.59], [3.98, 9.11, 7.42], [1.99, 15.6, 10.24], [0.0, 13.37, 10.13], [0.0, 9.25, 10.19], [1.99, 11.15, 10.29], [0.0, 9.24, 12.97], [1.99, 15.31, 13.07], [1.99, 11.17, 13.07], [3.98, 13.09, 13.17], [1.99, 11.15, 15.84], [0.0, 8.93, 15.94], [0.0, 13.08, 15.94], [1.99, 15.0, 16.04], [0.0, 13.06, 18.71], [1.99, 10.84, 18.81], [1.99, 14.99, 18.81], [3.98, 8.62, 18.91], [1.99, 14.97, 21.58], [0.0, 12.75, 21.68], [0.0, 8.61, 21.68], [1.99, 10.53, 21.78], [3.98, 8.62, 24.48], [1.99, 14.68, 24.63], [1.99, 10.53, 24.58], [3.98, 12.47, 24.55], [1.99, 10.63, 27.34], [-0.0, 8.39, 27.47], [3.98, 12.58, 27.23], [1.99, 14.37, 27.64], [1.99, 15.27, 43.28], [0.01, 0.04, 42.01], [0.0, 13.92, 42.0], [1.99, 12.5, 40.99], [0.0, 15.27, 39.75], [1.99, 0.08, 38.61], [1.99, 13.88, 38.61], [0.0, 12.51, 37.4], [1.99, 15.27, 36.26], [0.0, 0.07, 35.07], [0.0, 13.89, 35.07], [1.99, 12.52, 33.92], [0.0, 15.26, 32.68], [1.99, 0.09, 31.68], [1.99, 13.86, 31.66], [0.0, 12.46, 30.47], [1.99, 9.74, 43.28], [0.01, 11.09, 42.01], [0.0, 8.39, 42.0], [1.99, 6.98, 40.99], [0.0, 9.74, 39.75], [1.99, 11.13, 38.61], [1.99, 8.36, 38.61], [0.0, 6.98, 37.4], [1.99, 9.74, 36.26], [0.0, 11.13, 35.07], [0.0, 8.36, 35.08], [1.99, 6.98, 33.93], [0.0, 9.74, 32.71], [1.99, 11.13, 31.69], [1.99, 8.35, 31.7], [0.0, 7.01, 30.49], [1.99, 4.22, 43.28], [0.01, 5.56, 42.01], [0.0, 2.87, 42.0], [1.99, 1.45, 40.99], [0.0, 4.22, 39.75], [1.99, 5.6, 38.61], [1.99, 2.83, 38.61], [0.0, 1.46, 37.4], [1.99, 4.22, 36.26], [0.0, 5.6, 35.07], [0.0, 2.84, 35.07], [1.99, 1.45, 33.92], [0.0, 4.22, 32.7], [1.99, 5.61, 31.7], [1.99, 2.83, 31.68], [0.0, 1.46, 30.47]], "largest_force_eV_per_A": 0.009}, "run_times": ["structure search with the learned potential PET-MAD and D3 (112 atoms): 177 s on 16 vCPUs (AMD EPYC).", "r²SCAN+rVV10 potentials and edges of a bulk crystal in our DFT code (4 atoms): 10 s on 16 vCPUs (AMD EPYC).", "HSE06 band edges of a bulk crystal in our DFT code (4 atoms): 7 s on 16 vCPUs (AMD EPYC).", "r²SCAN+rVV10 relaxation of a slab in our DFT code, 3 runs (48 to 112 atoms): 57 to 388 s each on 16 vCPUs (AMD EPYC, Intel Xeon).", "r²SCAN+rVV10 single point of a slab in our DFT code, 3 runs (48 to 112 atoms): 68 to 520 s each on 16 vCPUs (AMD EPYC)."]}